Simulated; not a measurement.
{"formula": "Sr6GeO8", "space_group": "Fm-3m", "property": "band gap", "method": {"name": "HSE06, without phonons or spin–orbit coupling, but for the values that name the coupling", "program": "dft", "known_error": "In our tests on 31 oxides and halides of Zn, Cd, Ga, In, Ge, Sn or Sb, HSE06's gap was nearly always narrower than the measured one, by 0.55 eV on average."}, "values": {"band_gap_eV": 3.18, "gap_type": "indirect", "valence_top_at": "X", "conduction_bottom_at": "Γ", "least_direct_gap_eV": 3.34, "least_direct_gap_at": "Γ", "band_gap_with_spin_orbit_eV": 3.18}, "structure": {"cell": {"a": 10.017}, "sites": [["Sr", "24d", 0, 0.25, 0.25], ["Ge", "4a", 0, 0, 0], ["O", "8c", 0.25, 0.25, 0.25], ["O", "24e", 0.1994, 0, 0]], "relaxed_in": "r²SCAN", "starting_structure": "a guess, made by putting other elements into a structure that a learned potential had relaxed, and scaling its cell"}, "ground_state": {"method": "r²SCAN", "program": "dft", "energy_above_hull_meV_per_atom": 143, "band_gap_eV": 2.08, "magnetic_order": "none"}, "notes_on_the_results": {"notes": ["Spin–orbit coupling doesn't change the gap in r²SCAN on this structure, and so is taken not to change HSE06's."]}, "run_times": {"this_property": ["HSE06 single point (15 atoms, 4×4×4 k-mesh): 15 s on 16 vCPUs (AMD EPYC).", "r²SCAN+SOC single point with band energies (15 atoms, 4×4×4 k-mesh, with a search for the band edges over many further k-points): 10 s on 16 vCPUs (AMD EPYC).", "Together these used 6.7 vCPU-minutes.", "Of these, the runs added for a study of the band edges with spin–orbit coupling (methods run: r²SCAN+SOC) used 2.7 vCPU-minutes.", "A calculation may also rest on runs that weren't added for it."]}}